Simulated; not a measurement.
{"series": "Thermal ALD from [RuCl2(CO)3]2 and AlCl3 and then H2", "what_changes": "the film or its face", "about": "These values are gathered from the members' own records, and the series may have further members that aren't given here. A pair of members is compared in the methods that have both. The methods disagree on it if two put it in opposite orders, each by more than any stated margin, and it's otherwise too close to tell if one is within that margin. Signs are counted likewise. A percentage is null where the mean size is within the margin. Agreement between methods doesn't show that they're right.", "quantities": [{"quantity": "the lowest temperature at which the precursor by itself goes on depositing its metal, or a carbide, nitride, oxide or phosphide of it, in K", "methods_and_checks": ["Our own mean-field simulations of thermal ALD on one face of the film, every 25 °C from 50 to 650 °C, with rate constants from plane-wave DFT: rev-vdW-DF2's structures and vibrations, and each functional's single points. Doses are 10 Pa of the precursor for 2 s and 100 Pa of each co-reactant for 10 s. optB88-vdW is close kin to rev-vdW-DF2, and RPBE has no dispersion, which can give a molecule a false barrier to landing. The model has only the film's own surface and buries free carbon only where a quantity says so, so it can miss the decomposition that ends a real window. It assumes that by-products never return, so that an uphill cycle can run, that a dose of Si or B limits itself, and that just one layer of a compound film can react in a cycle, and mixes freely. It also assumes that H and a co-reactant's own species don't crowd the precursor's, though in DFT's layers they do. Many windows rest on that, so a note gives rev-vdW-DF2's value with shared crowding where it differs. Each cycle has its own list of steps, whose choice can change a carbon-bearing precursor's growth hundreds of times, and decide whether there is any. A full layer can jam, since a step's products need their whole size in it, which can give a false lack of growth. Growth can be very sensitive to those sizes: making one residue 7% smaller cut one cycle's a hundredfold, and giving fragments that differ only in H their own sizes, in place of one, moved some onsets by over 200 K, in several functionals alike. Growth counts as the film's where it's near its composition, the precursor doesn't go on depositing with its residues, and no one foreign solid stays favoured, with over one atom a nm² of its foreign elements on the face, through all the doses (in unlimited growth, the precursor's) of the last cycle, or of most of the last ones where they swing. One usually is after some dose, so a real film may be impure. Growth doesn't count as self-limited where a longer dose of the precursor, or of a co-reactant with Al or Zn, was found to raise the deposit steeply, to several layers. All four functionals put every checked deposition from a halide, a carbonyl or RuO4 too far uphill, by about half of its enthalpy's mean size, so a lack of growth, or etching, may be false even where they agree. This model missed our pass mark against published processes (70% of each outcome right, and temperatures within 50 K, better than guessing their median and 75% in order). So did an earlier version, whose cases guided its changes. It ran at its own doses, on flat faces, and is fitted to no case, but wasn't built blind to any. Growth counted, self-limited or not, at any temperature that the paper tried, unless one foreign solid stayed favoured. The figures are rev-vdW-DF2's. Its new cases are too few for a pass. Of 6 processes that grew the metal, it grew it in 3, but all of those are just old cases with one more dose. In 6 that grew an oxide or a nitride, it grew no metal, but nothing else either. For 7 precursors, its temperatures of decomposition were a mean 219 K from the published ones (42% of the absolute temperature; +162 K with its sign), or 120 K (23%; +40 K) if their carbon can become graphite, against 85 K for guessing their median. Many of the published ones are only upper bounds, and one is disputed. On the old cases, which are no test of the changes, it grew the metal in 19 of the 24 that did (RPBE in 4, and rev-vdW-DF2 in 2 if every adsorbate crowds every other), and wrongly in 3 of the 11 that didn't. It was off by 78 K (16%; +58 K) in 18 lowest reported temperatures of growth, against 47 K for guessing, and by 267 K (50%; +255 K) in 8 of decomposition, or 126 K (24%; +37 K) with graphite, against 86 K. Temperatures outside 50 to 650 °C count as those ends, and without graphite 9 of the 15 precursors didn't decompose below 650 °C. Most of the processes that grew the metal burn the ligands of Ru, Rh or Ir, and none confirms the model's growth from a chloride, or of a silicide or an aluminide. The model also missed our pass mark on published processes for Co, Cu, Ni, Pt, W and four nitrides, with no silicide or aluminide among them. They were listed beforehand, but the model was then changed after runs on closely related cycles, and a few weren't calculated. In rev-vdW-DF2 it grew the metal in 13 of 15 that did (7 if every adsorbate crowds every other, and 4 in RPBE), though two of those were only a Cu precursor's own decomposition. The count stayed at 13 until more of nitrogen's steps were added, which made it 14, but that came after these results had been seen, so the gain is no test. It grew the metal in just 2 of 12 more that had been set aside as poorer tests. It grew a conducting nitride in 2 of 10 that did, and only from 450 °C. Of 28 that gave an oxide, another nitride or nothing, it wrongly grew the conductor in 11 (4 with that crowding), and nothing in 14. With O₂ or O₃ as the only co-reactant, all 12 processes of Co, Cu, Ni and W really gave oxides, but it gave the metal in 7. It was off by a mean 122 K (23% of the absolute temperature; +89 K with its sign) in 11 lowest reported temperatures of growth, most of all on the nitrides, against 79 K for guessing their median. In 11 temperatures of decomposition, many only bounds and none on Cu or Ni, it was off by 264 K (51%; +264 K), or 135 K (26%; +84 K) with graphite, against 66 K. Those figures count as 650 °C the 2 that didn't grow below that, and the 7 that didn't decompose (1 with graphite)."], "members": [{"member": "RuAl(100)", "note": "Any metal from the precursor by itself grows at this compound face's rates, though it would soon cover the face, so such growth may be false. The precursor's carbon has no sink in the model's main runs, so any that stays shuts the face, and limits the growth by assumption. A lack of deposition by the precursor alone, or a window's upper end, is therefore no sign that it's stable. In the other limit, if its carbon can also become graphite with no barrier, which may be too easy, the precursor alone first goes on depositing at 475 °C in rev-vdW-DF2. Only bare C atoms and chains become graphite, so any other fragments can jam the face, and delay that by over 100 K.", "rev-vdW-DF2": 748.0, "r²SCAN+rVV10": 798.0, "optB88-vdW": 798.0, "RPBE": 848.0}, {"member": "RuAl(110)", "note": "Any metal from the precursor by itself grows at this compound face's rates, though it would soon cover the face, so such growth may be false. The precursor's carbon has no sink in the model's main runs, so any that stays shuts the face, and limits the growth by assumption. A lack of deposition by the precursor alone, or a window's upper end, is therefore no sign that it's stable. In the other limit, if its carbon can also become graphite with no barrier, which may be too easy, the precursor alone first goes on depositing at 300 °C in rev-vdW-DF2. Only bare C atoms and chains become graphite, so any other fragments can jam the face, and delay that by over 100 K. RuCl3 (which is assumed to be as volatile as RuI3) leaves as fast as its vapour pressure in the model allows at 425 to 525 °C in rev-vdW-DF2; 375 to 625 °C in r²SCAN+rVV10; 425 to 500 °C in optB88-vdW. That rate is an upper bound, and the pressure can be several powers of ten off, so any etching, onset or end of growth there is unsure.", "rev-vdW-DF2": 573.0, "r²SCAN+rVV10": 648.0, "optB88-vdW": 598.0, "RPBE": 523.0}], "agreement": {"margin": 25.0, "all methods but RPBE": {"on_each_member's_sign": {"agree": 2, "disagree": 0}, "on_each_pair's_order": {"agree": 1, "disagree": 0}}, "all methods": {"on_each_member's_sign": {"agree": 2, "disagree": 0}, "on_each_pair's_order": {"agree": 1, "disagree": 0}}, "r²SCAN+rVV10 against rev-vdW-DF2": {"on_each_member's_sign": {"agree": 2, "disagree": 0}, "on_each_pair's_order": {"agree": 1, "disagree": 0}, "mean_difference": 62.5, "mean_absolute_difference_as_percent_of_the_mean_size": 9.5, "mean_absolute_difference_in_changes_between_members_as_percent_of_their_mean_size": 14.3}, "optB88-vdW against rev-vdW-DF2": {"on_each_member's_sign": {"agree": 2, "disagree": 0}, "on_each_pair's_order": {"agree": 1, "disagree": 0}, "mean_difference": 37.5, "mean_absolute_difference_as_percent_of_the_mean_size": 5.7, "mean_absolute_difference_in_changes_between_members_as_percent_of_their_mean_size": 14.3}, "RPBE against rev-vdW-DF2": {"on_each_member's_sign": {"agree": 2, "disagree": 0}, "on_each_pair's_order": {"agree": 1, "disagree": 0}, "mean_difference": 25.0, "mean_absolute_difference_as_percent_of_the_mean_size": 11.4, "mean_absolute_difference_in_changes_between_members_as_percent_of_their_mean_size": 85.7}}}, {"quantity": "the lowest temperature at which the precursor by itself goes on depositing if its carbon can also become graphite with no barrier, in K", "methods_and_checks": ["Our own mean-field simulations of thermal ALD on one face of the film, every 25 °C from 50 to 650 °C, with rate constants from plane-wave DFT: rev-vdW-DF2's structures and vibrations, and each functional's single points. Doses are 10 Pa of the precursor for 2 s and 100 Pa of each co-reactant for 10 s. optB88-vdW is close kin to rev-vdW-DF2, and RPBE has no dispersion, which can give a molecule a false barrier to landing. The model has only the film's own surface and buries free carbon only where a quantity says so, so it can miss the decomposition that ends a real window. It assumes that by-products never return, so that an uphill cycle can run, that a dose of Si or B limits itself, and that just one layer of a compound film can react in a cycle, and mixes freely. It also assumes that H and a co-reactant's own species don't crowd the precursor's, though in DFT's layers they do. Many windows rest on that, so a note gives rev-vdW-DF2's value with shared crowding where it differs. Each cycle has its own list of steps, whose choice can change a carbon-bearing precursor's growth hundreds of times, and decide whether there is any. A full layer can jam, since a step's products need their whole size in it, which can give a false lack of growth. Growth can be very sensitive to those sizes: making one residue 7% smaller cut one cycle's a hundredfold, and giving fragments that differ only in H their own sizes, in place of one, moved some onsets by over 200 K, in several functionals alike. Growth counts as the film's where it's near its composition, the precursor doesn't go on depositing with its residues, and no one foreign solid stays favoured, with over one atom a nm² of its foreign elements on the face, through all the doses (in unlimited growth, the precursor's) of the last cycle, or of most of the last ones where they swing. One usually is after some dose, so a real film may be impure. Growth doesn't count as self-limited where a longer dose of the precursor, or of a co-reactant with Al or Zn, was found to raise the deposit steeply, to several layers. All four functionals put every checked deposition from a halide, a carbonyl or RuO4 too far uphill, by about half of its enthalpy's mean size, so a lack of growth, or etching, may be false even where they agree. This model missed our pass mark against published processes (70% of each outcome right, and temperatures within 50 K, better than guessing their median and 75% in order). So did an earlier version, whose cases guided its changes. It ran at its own doses, on flat faces, and is fitted to no case, but wasn't built blind to any. Growth counted, self-limited or not, at any temperature that the paper tried, unless one foreign solid stayed favoured. The figures are rev-vdW-DF2's. Its new cases are too few for a pass. Of 6 processes that grew the metal, it grew it in 3, but all of those are just old cases with one more dose. In 6 that grew an oxide or a nitride, it grew no metal, but nothing else either. For 7 precursors, its temperatures of decomposition were a mean 219 K from the published ones (42% of the absolute temperature; +162 K with its sign), or 120 K (23%; +40 K) if their carbon can become graphite, against 85 K for guessing their median. Many of the published ones are only upper bounds, and one is disputed. On the old cases, which are no test of the changes, it grew the metal in 19 of the 24 that did (RPBE in 4, and rev-vdW-DF2 in 2 if every adsorbate crowds every other), and wrongly in 3 of the 11 that didn't. It was off by 78 K (16%; +58 K) in 18 lowest reported temperatures of growth, against 47 K for guessing, and by 267 K (50%; +255 K) in 8 of decomposition, or 126 K (24%; +37 K) with graphite, against 86 K. Temperatures outside 50 to 650 °C count as those ends, and without graphite 9 of the 15 precursors didn't decompose below 650 °C. Most of the processes that grew the metal burn the ligands of Ru, Rh or Ir, and none confirms the model's growth from a chloride, or of a silicide or an aluminide. The model also missed our pass mark on published processes for Co, Cu, Ni, Pt, W and four nitrides, with no silicide or aluminide among them. They were listed beforehand, but the model was then changed after runs on closely related cycles, and a few weren't calculated. In rev-vdW-DF2 it grew the metal in 13 of 15 that did (7 if every adsorbate crowds every other, and 4 in RPBE), though two of those were only a Cu precursor's own decomposition. The count stayed at 13 until more of nitrogen's steps were added, which made it 14, but that came after these results had been seen, so the gain is no test. It grew the metal in just 2 of 12 more that had been set aside as poorer tests. It grew a conducting nitride in 2 of 10 that did, and only from 450 °C. Of 28 that gave an oxide, another nitride or nothing, it wrongly grew the conductor in 11 (4 with that crowding), and nothing in 14. With O₂ or O₃ as the only co-reactant, all 12 processes of Co, Cu, Ni and W really gave oxides, but it gave the metal in 7. It was off by a mean 122 K (23% of the absolute temperature; +89 K with its sign) in 11 lowest reported temperatures of growth, most of all on the nitrides, against 79 K for guessing their median. In 11 temperatures of decomposition, many only bounds and none on Cu or Ni, it was off by 264 K (51%; +264 K), or 135 K (26%; +84 K) with graphite, against 66 K. Those figures count as 650 °C the 2 that didn't grow below that, and the 7 that didn't decompose (1 with graphite)."], "members": [{"member": "RuAl(100)", "note": "Any metal from the precursor by itself grows at this compound face's rates, though it would soon cover the face, so such growth may be false. The precursor's carbon has no sink in the model's main runs, so any that stays shuts the face, and limits the growth by assumption. A lack of deposition by the precursor alone, or a window's upper end, is therefore no sign that it's stable. In the other limit, if its carbon can also become graphite with no barrier, which may be too easy, the precursor alone first goes on depositing at 475 °C in rev-vdW-DF2. Only bare C atoms and chains become graphite, so any other fragments can jam the face, and delay that by over 100 K.", "rev-vdW-DF2": 748.0, "r²SCAN+rVV10": 798.0, "optB88-vdW": 798.0, "RPBE": 848.0}, {"member": "RuAl(110)", "note": "Any metal from the precursor by itself grows at this compound face's rates, though it would soon cover the face, so such growth may be false. The precursor's carbon has no sink in the model's main runs, so any that stays shuts the face, and limits the growth by assumption. A lack of deposition by the precursor alone, or a window's upper end, is therefore no sign that it's stable. In the other limit, if its carbon can also become graphite with no barrier, which may be too easy, the precursor alone first goes on depositing at 300 °C in rev-vdW-DF2. Only bare C atoms and chains become graphite, so any other fragments can jam the face, and delay that by over 100 K. RuCl3 (which is assumed to be as volatile as RuI3) leaves as fast as its vapour pressure in the model allows at 425 to 525 °C in rev-vdW-DF2; 375 to 625 °C in r²SCAN+rVV10; 425 to 500 °C in optB88-vdW. That rate is an upper bound, and the pressure can be several powers of ten off, so any etching, onset or end of growth there is unsure.", "rev-vdW-DF2": 573.0, "r²SCAN+rVV10": 648.0, "optB88-vdW": 598.0, "RPBE": 523.0}], "agreement": {"margin": 25.0, "all methods but RPBE": {"on_each_member's_sign": {"agree": 2, "disagree": 0}, "on_each_pair's_order": {"agree": 1, "disagree": 0}}, "all methods": {"on_each_member's_sign": {"agree": 2, "disagree": 0}, "on_each_pair's_order": {"agree": 1, "disagree": 0}}, "r²SCAN+rVV10 against rev-vdW-DF2": {"on_each_member's_sign": {"agree": 2, "disagree": 0}, "on_each_pair's_order": {"agree": 1, "disagree": 0}, "mean_difference": 62.5, "mean_absolute_difference_as_percent_of_the_mean_size": 9.5, "mean_absolute_difference_in_changes_between_members_as_percent_of_their_mean_size": 14.3}, "optB88-vdW against rev-vdW-DF2": {"on_each_member's_sign": {"agree": 2, "disagree": 0}, "on_each_pair's_order": {"agree": 1, "disagree": 0}, "mean_difference": 37.5, "mean_absolute_difference_as_percent_of_the_mean_size": 5.7, "mean_absolute_difference_in_changes_between_members_as_percent_of_their_mean_size": 14.3}, "RPBE against rev-vdW-DF2": {"on_each_member's_sign": {"agree": 2, "disagree": 0}, "on_each_pair's_order": {"agree": 1, "disagree": 0}, "mean_difference": 25.0, "mean_absolute_difference_as_percent_of_the_mean_size": 11.4, "mean_absolute_difference_in_changes_between_members_as_percent_of_their_mean_size": 85.7}}}, {"quantity": "the width of the film's window of self-limited growth up to 400 °C, in K (25 for each temperature in it)", "methods_and_checks": ["Our own mean-field simulations of thermal ALD on one face of the film, every 25 °C from 50 to 650 °C, with rate constants from plane-wave DFT: rev-vdW-DF2's structures and vibrations, and each functional's single points. Doses are 10 Pa of the precursor for 2 s and 100 Pa of each co-reactant for 10 s. optB88-vdW is close kin to rev-vdW-DF2, and RPBE has no dispersion, which can give a molecule a false barrier to landing. The model has only the film's own surface and buries free carbon only where a quantity says so, so it can miss the decomposition that ends a real window. It assumes that by-products never return, so that an uphill cycle can run, that a dose of Si or B limits itself, and that just one layer of a compound film can react in a cycle, and mixes freely. It also assumes that H and a co-reactant's own species don't crowd the precursor's, though in DFT's layers they do. Many windows rest on that, so a note gives rev-vdW-DF2's value with shared crowding where it differs. Each cycle has its own list of steps, whose choice can change a carbon-bearing precursor's growth hundreds of times, and decide whether there is any. A full layer can jam, since a step's products need their whole size in it, which can give a false lack of growth. Growth can be very sensitive to those sizes: making one residue 7% smaller cut one cycle's a hundredfold, and giving fragments that differ only in H their own sizes, in place of one, moved some onsets by over 200 K, in several functionals alike. Growth counts as the film's where it's near its composition, the precursor doesn't go on depositing with its residues, and no one foreign solid stays favoured, with over one atom a nm² of its foreign elements on the face, through all the doses (in unlimited growth, the precursor's) of the last cycle, or of most of the last ones where they swing. One usually is after some dose, so a real film may be impure. Growth doesn't count as self-limited where a longer dose of the precursor, or of a co-reactant with Al or Zn, was found to raise the deposit steeply, to several layers. All four functionals put every checked deposition from a halide, a carbonyl or RuO4 too far uphill, by about half of its enthalpy's mean size, so a lack of growth, or etching, may be false even where they agree. This model missed our pass mark against published processes (70% of each outcome right, and temperatures within 50 K, better than guessing their median and 75% in order). So did an earlier version, whose cases guided its changes. It ran at its own doses, on flat faces, and is fitted to no case, but wasn't built blind to any. Growth counted, self-limited or not, at any temperature that the paper tried, unless one foreign solid stayed favoured. The figures are rev-vdW-DF2's. Its new cases are too few for a pass. Of 6 processes that grew the metal, it grew it in 3, but all of those are just old cases with one more dose. In 6 that grew an oxide or a nitride, it grew no metal, but nothing else either. For 7 precursors, its temperatures of decomposition were a mean 219 K from the published ones (42% of the absolute temperature; +162 K with its sign), or 120 K (23%; +40 K) if their carbon can become graphite, against 85 K for guessing their median. Many of the published ones are only upper bounds, and one is disputed. On the old cases, which are no test of the changes, it grew the metal in 19 of the 24 that did (RPBE in 4, and rev-vdW-DF2 in 2 if every adsorbate crowds every other), and wrongly in 3 of the 11 that didn't. It was off by 78 K (16%; +58 K) in 18 lowest reported temperatures of growth, against 47 K for guessing, and by 267 K (50%; +255 K) in 8 of decomposition, or 126 K (24%; +37 K) with graphite, against 86 K. Temperatures outside 50 to 650 °C count as those ends, and without graphite 9 of the 15 precursors didn't decompose below 650 °C. Most of the processes that grew the metal burn the ligands of Ru, Rh or Ir, and none confirms the model's growth from a chloride, or of a silicide or an aluminide. The model also missed our pass mark on published processes for Co, Cu, Ni, Pt, W and four nitrides, with no silicide or aluminide among them. They were listed beforehand, but the model was then changed after runs on closely related cycles, and a few weren't calculated. In rev-vdW-DF2 it grew the metal in 13 of 15 that did (7 if every adsorbate crowds every other, and 4 in RPBE), though two of those were only a Cu precursor's own decomposition. The count stayed at 13 until more of nitrogen's steps were added, which made it 14, but that came after these results had been seen, so the gain is no test. It grew the metal in just 2 of 12 more that had been set aside as poorer tests. It grew a conducting nitride in 2 of 10 that did, and only from 450 °C. Of 28 that gave an oxide, another nitride or nothing, it wrongly grew the conductor in 11 (4 with that crowding), and nothing in 14. With O₂ or O₃ as the only co-reactant, all 12 processes of Co, Cu, Ni and W really gave oxides, but it gave the metal in 7. It was off by a mean 122 K (23% of the absolute temperature; +89 K with its sign) in 11 lowest reported temperatures of growth, most of all on the nitrides, against 79 K for guessing their median. In 11 temperatures of decomposition, many only bounds and none on Cu or Ni, it was off by 264 K (51%; +264 K), or 135 K (26%; +84 K) with graphite, against 66 K. Those figures count as 650 °C the 2 that didn't grow below that, and the 7 that didn't decompose (1 with graphite)."], "members": [{"member": "RuAl(100)", "note": "Any metal from the precursor by itself grows at this compound face's rates, though it would soon cover the face, so such growth may be false. The precursor's carbon has no sink in the model's main runs, so any that stays shuts the face, and limits the growth by assumption. A lack of deposition by the precursor alone, or a window's upper end, is therefore no sign that it's stable. In the other limit, if its carbon can also become graphite with no barrier, which may be too easy, the precursor alone first goes on depositing at 475 °C in rev-vdW-DF2. Only bare C atoms and chains become graphite, so any other fragments can jam the face, and delay that by over 100 K.", "rev-vdW-DF2": 0.0, "r²SCAN+rVV10": 0.0, "optB88-vdW": 0.0, "RPBE": 0.0}, {"member": "RuAl(110)", "note": "Any metal from the precursor by itself grows at this compound face's rates, though it would soon cover the face, so such growth may be false. The precursor's carbon has no sink in the model's main runs, so any that stays shuts the face, and limits the growth by assumption. A lack of deposition by the precursor alone, or a window's upper end, is therefore no sign that it's stable. In the other limit, if its carbon can also become graphite with no barrier, which may be too easy, the precursor alone first goes on depositing at 300 °C in rev-vdW-DF2. Only bare C atoms and chains become graphite, so any other fragments can jam the face, and delay that by over 100 K. RuCl3 (which is assumed to be as volatile as RuI3) leaves as fast as its vapour pressure in the model allows at 425 to 525 °C in rev-vdW-DF2; 375 to 625 °C in r²SCAN+rVV10; 425 to 500 °C in optB88-vdW. That rate is an upper bound, and the pressure can be several powers of ten off, so any etching, onset or end of growth there is unsure.", "rev-vdW-DF2": 0.0, "r²SCAN+rVV10": 0.0, "optB88-vdW": 0.0, "RPBE": 0.0}], "agreement": {"margin": 25.0, "all methods but RPBE": {"on_each_member's_sign": {"agree": 0, "disagree": 0, "too_close_to_tell": 2}, "on_each_pair's_order": {"agree": 0, "disagree": 0, "too_close_to_tell": 1}}, "all methods": {"on_each_member's_sign": {"agree": 0, "disagree": 0, "too_close_to_tell": 2}, "on_each_pair's_order": {"agree": 0, "disagree": 0, "too_close_to_tell": 1}}, "r²SCAN+rVV10 against rev-vdW-DF2": {"on_each_member's_sign": {"agree": 0, "disagree": 0, "too_close_to_tell": 2}, "on_each_pair's_order": {"agree": 0, "disagree": 0, "too_close_to_tell": 1}, "mean_difference": 0.0, "mean_absolute_difference_as_percent_of_the_mean_size": null, "mean_absolute_difference_in_changes_between_members_as_percent_of_their_mean_size": null}, "optB88-vdW against rev-vdW-DF2": {"on_each_member's_sign": {"agree": 0, "disagree": 0, "too_close_to_tell": 2}, "on_each_pair's_order": {"agree": 0, "disagree": 0, "too_close_to_tell": 1}, "mean_difference": 0.0, "mean_absolute_difference_as_percent_of_the_mean_size": null, "mean_absolute_difference_in_changes_between_members_as_percent_of_their_mean_size": null}, "RPBE against rev-vdW-DF2": {"on_each_member's_sign": {"agree": 0, "disagree": 0, "too_close_to_tell": 2}, "on_each_pair's_order": {"agree": 0, "disagree": 0, "too_close_to_tell": 1}, "mean_difference": 0.0, "mean_absolute_difference_as_percent_of_the_mean_size": null, "mean_absolute_difference_in_changes_between_members_as_percent_of_their_mean_size": null}}}]}